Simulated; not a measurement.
{"formula": "La3Ni2Rh4", "space_group": "P-1", "property": "Bader charges", "method": {"name": "r²SCAN, with Bader's analysis of the density", "program": "our DFT code", "known_error": "In our tests on over 100 crystals, our DFT code's and VASP's mean charges of an element differed by 0.01 e in the median, and by about 0.3 e at most, in perchlorates, where our DFT code's match a calculation with all the electrons."}, "notes": ["Sites are numbered by element in the order of the structure's list, and are given only where an element's atoms differ by 0.05 e or more.", "A Bader charge is not an oxidation state: in a salt it's usually smaller, and in an alloy it also counts how the atoms share the space.", "Our own script averages the atoms' charges, and gives any maximum of the density on a bond between two like atoms of a non-metal or metalloid to those atoms.", "Electrons between the atoms, as in an electride, count as an atom's unless the density has a maximum there."], "values": {"mean_charges_e": {"La": 1.29, "Ni": -0.34, "Rh": -0.8}, "charges_of_unlike_sites_e": {"Ni1": -0.36, "Ni2": -0.4, "Ni3": -0.29, "Rh1": -0.86, "Rh2": -0.78, "Rh3": -0.77, "Rh4": -0.82, "Rh5": -0.78}, "mean_basin_volumes_Å3": {"La": 19.3, "Ni": 14.2, "Rh": 18.5}}, "structure": {"cell": {"a": 5.195, "b": 5.246, "c": 13.27, "alpha": 87.78, "beta": 88.66, "gamma": 62.6}, "sites": [["La", "2i", 0.1557, 0.168, 0.2092], ["La", "2i", 0.168, 0.1718, 0.4571], ["La", "2i", 0.4939, 0.5121, 0.1239], ["Ni", "1a", 0, 0, 0], ["Ni", "1d", 0.5, 0, 0], ["Ni", "2i", 0.3392, 0.3295, 0.6674], ["Rh", "1c", 0, 0.5, 0], ["Rh", "1h", 0.5, 0.5, 0.5], ["Rh", "2i", 0.1597, 0.6707, 0.3317], ["Rh", "2i", 0.186, 0.1546, 0.8366], ["Rh", "2i", 0.3388, 0.8294, 0.6674]], "relaxed_in": "r²SCAN", "starting_structure": "a guess, made by putting other elements into another crystal's structure, and relaxing or resizing it with learned potentials"}, "ground_state": {"method": "r²SCAN", "program": "our DFT code", "energy_above_hull_meV_per_atom": 11, "magnetic_order": "none"}, "run_times": {"this_property": ["Our DFT code, r²SCAN single point with Bader charges (18 atoms, 288 k-points): 1.9 min on 16 vCPUs (Intel Xeon)."]}}